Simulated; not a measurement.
{"series": "Ordered monolayers: R = dodecyl; Ge–H* + R–C≡CH → Ge–CH=CHR*", "what_changes": "the face", "about": "These values are gathered from the members' own records, and the series may have further members that aren't given here. A pair of members is compared in the methods that have both. The methods disagree on it if two put it in opposite orders, each by more than any stated margin, and it's otherwise too close to tell if one is within that margin. Signs are counted likewise. A percentage is null where the mean size is within the margin. Agreement between methods doesn't show that they're right.", "quantities": [{"quantity": "the energy of the equation, per molecule, in eV", "methods_and_checks": ["Plane-wave PAW DFT in VASP 6.6.1, at 0 K with no vibrations. rev-vdW-DF2 relaxed the structures, and r²SCAN+rVV10, optB88-vdW and BEEF-vdW are single points on those. Each member's value is that of its density nearest to close packing, of up to three, leaving out any so crowded that a sparser layer is over 0.1 eV lower per molecule and lower even per area, and if possible any with an unbound molecule. Its note gives that density, which also moves its values. These calculations missed our marks against measured monolayers, as their changes of work function are off by 69 to 87%, mostly too negative, and their energies are unchecked. A second, harder search of 55 random layers found a packing over 0.1 eV lower for 3 of them, by up to 0.3 eV (16%). It moved their changes of work function, which depend strongly on the packing, by about 0.14 eV (12%) on average, and by up to 1.6 eV."], "members": [{"member": "Ge(100)-(2×1), with one H on each dimer atom", "note": "At 3.13 molecules per nm².", "rev-vdW-DF2": -2.85, "r²SCAN+rVV10": -2.98, "optB88-vdW": -3.26, "BEEF-vdW": -2.43}, {"member": "Ge(111), with one H on each top Ge atom", "note": "At 3.61 molecules per nm².", "rev-vdW-DF2": -2.85, "r²SCAN+rVV10": -2.97, "optB88-vdW": -3.27, "BEEF-vdW": -2.47}], "agreement": {"margin": 0.1, "all methods": {"on_each_member's_sign": {"agree": 2, "disagree": 0}, "on_each_pair's_order": {"agree": 0, "disagree": 0, "too_close_to_tell": 1}}, "r²SCAN+rVV10 against rev-vdW-DF2": {"on_each_member's_sign": {"agree": 2, "disagree": 0}, "on_each_pair's_order": {"agree": 0, "disagree": 0, "too_close_to_tell": 1}, "mean_difference": -0.125, "mean_absolute_difference_as_percent_of_the_mean_size": 4.4, "mean_absolute_difference_in_changes_between_members_as_percent_of_their_mean_size": null}, "optB88-vdW against rev-vdW-DF2": {"on_each_member's_sign": {"agree": 2, "disagree": 0}, "on_each_pair's_order": {"agree": 0, "disagree": 0, "too_close_to_tell": 1}, "mean_difference": -0.415, "mean_absolute_difference_as_percent_of_the_mean_size": 14.6, "mean_absolute_difference_in_changes_between_members_as_percent_of_their_mean_size": null}, "BEEF-vdW against rev-vdW-DF2": {"on_each_member's_sign": {"agree": 2, "disagree": 0}, "on_each_pair's_order": {"agree": 0, "disagree": 0, "too_close_to_tell": 1}, "mean_difference": 0.4, "mean_absolute_difference_as_percent_of_the_mean_size": 14.0, "mean_absolute_difference_in_changes_between_members_as_percent_of_their_mean_size": null}}}, {"quantity": "the change of work function, in eV", "methods_and_checks": ["Plane-wave PAW DFT in VASP 6.6.1, at 0 K with no vibrations. rev-vdW-DF2 relaxed the structures, and r²SCAN+rVV10, optB88-vdW and BEEF-vdW are single points on those. Each member's value is that of its density nearest to close packing, of up to three, leaving out any so crowded that a sparser layer is over 0.1 eV lower per molecule and lower even per area, and if possible any with an unbound molecule. Its note gives that density, which also moves its values. These calculations missed our marks against measured monolayers, as their changes of work function are off by 69 to 87%, mostly too negative, and their energies are unchecked. A second, harder search of 55 random layers found a packing over 0.1 eV lower for 3 of them, by up to 0.3 eV (16%). It moved their changes of work function, which depend strongly on the packing, by about 0.14 eV (12%) on average, and by up to 1.6 eV."], "members": [{"member": "Ge(100)-(2×1), with one H on each dimer atom", "note": "At 3.13 molecules per nm².", "rev-vdW-DF2": -0.78, "r²SCAN+rVV10": -0.78, "optB88-vdW": -0.78, "BEEF-vdW": -0.79}, {"member": "Ge(111), with one H on each top Ge atom", "note": "At 3.61 molecules per nm².", "rev-vdW-DF2": -0.86, "r²SCAN+rVV10": -0.87, "optB88-vdW": -0.87, "BEEF-vdW": -0.87}], "agreement": {"margin": 0.3, "all methods": {"on_each_member's_sign": {"agree": 2, "disagree": 0}, "on_each_pair's_order": {"agree": 0, "disagree": 0, "too_close_to_tell": 1}}, "r²SCAN+rVV10 against rev-vdW-DF2": {"on_each_member's_sign": {"agree": 2, "disagree": 0}, "on_each_pair's_order": {"agree": 0, "disagree": 0, "too_close_to_tell": 1}, "mean_difference": -0.005, "mean_absolute_difference_as_percent_of_the_mean_size": 0.6, "mean_absolute_difference_in_changes_between_members_as_percent_of_their_mean_size": null}, "optB88-vdW against rev-vdW-DF2": {"on_each_member's_sign": {"agree": 2, "disagree": 0}, "on_each_pair's_order": {"agree": 0, "disagree": 0, "too_close_to_tell": 1}, "mean_difference": -0.005, "mean_absolute_difference_as_percent_of_the_mean_size": 0.6, "mean_absolute_difference_in_changes_between_members_as_percent_of_their_mean_size": null}, "BEEF-vdW against rev-vdW-DF2": {"on_each_member's_sign": {"agree": 2, "disagree": 0}, "on_each_pair's_order": {"agree": 0, "disagree": 0, "too_close_to_tell": 1}, "mean_difference": -0.01, "mean_absolute_difference_as_percent_of_the_mean_size": 1.2, "mean_absolute_difference_in_changes_between_members_as_percent_of_their_mean_size": null}}}]}